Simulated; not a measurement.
{"reaction": "Ir(Me-amd)(CO)2 + NH3 → IrH(Me-amd)(NH2)(CO)2", "what": "Oxidative addition in the gas: the metal inserts into the N–H bond of NH3.", "abbreviations": {"Me-amd": "N,N'-dimethylacetamidinate, C4H9N2"}, "about": "One reaction of two uncharged molecules in the gas. The first is a precursor for atomic layer or chemical vapour deposition, a fragment of one or the product of its earlier exchanges, and the other a co-reactant, etchant, by-product or radical that it may meet. Such reactions run where doses overlap, and are only analogues of those on a surface. The reaction was listed by rule, so the same pair may react faster in another way, and its molecules may never have been made. Each is taken as a monomer, though some, such as BH3 and many of Al's, dimerise. Formulas show which atoms are joined, and no multiple bonds.", "method": {"program": "PySCF 2.15.1, in Gaussian basis sets with density fitting. Elements beyond Kr have scalar-relativistic core potentials, and lighter ones no relativity.", "search": "The learned potential OrbMol-v2 searched each molecule's shapes, conformers and spins. It sought the path from random guesses with the bonds half made, and by drawing the free molecules together, and followed each saddle down on both sides. Isomers of one complex are taken to interconvert freely.", "structures": "The lowest few forms of each molecule and the lowest path's saddles were relaxed in ωB97X-D3(BJ), in def2-TZVP with def2-SVP on C and H. So were that path's intermediates, and the reactants' complex and the deepest one where the potential binds them by over 34 kJ/mol, in one whole spin. That functional also gave the harmonic vibrations (by finite differences), the dipoles, the Mayer bond orders and the Hirshfeld charges, whose free atoms are spherical, spin-restricted Hartree–Fock ones.", "energies": "Single points on those structures in def2-TZVPD, with no counterpoise correction. ωB97M-V is the main method, and each molecule has the spin that is lowest in it. Open shells are unrestricted, and so is a singlet saddle, pair's complex or molecule with a partly filled d shell, where ωB97X-D3(BJ) finds that lower. Those states were tested for stability only in that functional, from which the others start. The d⁰ molecules of Cr, Ru and Os were tested too, unless a doubt says otherwise, but are taken as open shells only where all four functionals prefer that by 8 kJ/mol or more, since exact exchange favours it. Other singlet molecules are restricted and untested. r²SCAN has no exact exchange, and usually puts barriers too low. Spin–orbit coupling is left out, but for the levels of free O, OH and halogen atoms, which are from separate first-order PBE0 runs in our DFT code.", "thermal_terms": "Ideal gases at 1 bar, of rigid rotors with unscaled harmonic vibrations, each in one conformer. The entropy of modes under about 100 cm⁻¹ is damped by Grimme's formula. All the methods share these terms.", "rates": "Transition-state theory from the free reactants over each saddle, with Eckart's tunnelling. That is in series with their meeting, as hard spheres 5 Å across, and with the products' parting, by detailed balance with such a meeting (or for a single product, with its falling apart at kT/h). They're forward rates, in the limit of high pressure, with any complex in a steady state. An error of 10 kJ/mol changes one eightfold at 300 °C. The shared entropies' error can be tenfold too, and isn't in the spread."}, "known_errors": ["Against measurements on small molecules, ωB97M-V missed three of our five marks. Its reaction enthalpies are off by 7 kJ/mol on average (8%) in 27 cases with no transition metal, which passed, and by 20 (24%) in 14 with one, which missed. Its 16 rates of abstraction are off threefold on average, which passed. Its 12 other rates are off twentyfold, and their changes between like cases by 106%, which missed. The worst are its only two of transition metals: Ti(NMe2)4 with NH3 is ten million times too slow, for no known reason, and Fe(CO)4 with H2, which changes spin, 20,000 times too fast. Its 20 activation energies are off by 7 kJ/mol (42%), which missed. In that order CCSD(T), which lacks that Ti case, is off by 6%, 16%, elevenfold, eightfold and 21%. Four more cases have no calculated rate. Nearly all the rates are of silanes and germanes, and none is of Mo, W, Ru, Rh or Ir, nor of an exchange between centres, a silylation, an addition to an oxo or a transfer of O.", "In 47 random cases with a rate, most of them small, a separate search from other random starts gave one over ten times higher in 1 (2%), by 300,000 times, and over ten times lower in 2.", "DFT refines only the potential's lowest saddle for a stage, unless that fails. "], "molecules": {"Ir(Me-amd)(CO)2": {"spin": "singlet", "charges_e": ["Ir +0.06"], "dipole_D": 4.9, "symmetry_number": 1}, "NH3": {"spin": "singlet", "reacting_bonds": ["N–H 1.01 Å, order 1.00"], "charges_e": ["N -0.33"], "dipole_D": 1.7, "symmetry_number": 3}, "IrH(Me-amd)(NH2)(CO)2": {"spin": "singlet", "reacting_bonds": ["Ir–N 2.06 Å, order 0.79", "Ir–H 1.59 Å, order 0.87"], "charges_e": ["Ir +0.23"], "dipole_D": 2.43, "symmetry_number": 1}}, "the_parted_bond_in_the_product": "N–H 2.57 Å, order 0.03", "reaction_enthalpy_at_298_K_kJ_mol": {"ωB97M-V": 37.0, "PW6B95-D3(BJ)": 53.0, "PBE0-D3(BJ)": 43.1, "r²SCAN-D4": 30.2, "range": "22.8 kJ/mol, 56% of their mean size", "signs": "agree"}, "of_which_zero_point_kJ_mol": 3.9, "reaction_entropy_at_298_K_J_mol_K": -159.1, "ωB97M-V_reaction_free_energy_at_1_bar_kJ_mol": {"100 °C": 96.1, "200 °C": 111.5, "300 °C": 126.6, "400 °C": 141.3}, "paths": [{"whole_spin": "singlet", "tries": 240, "path": "The lowest found. A lower one may exist.", "stages": [{"saddle_between": "the reactants' complex and the product, by descents on the potential, whose saddle is like this one", "imaginary_mode_cm-1": "1361i", "enthalpy_over_the_free_reactants_at_298_K_kJ_mol": {"ωB97M-V": 147.6, "PW6B95-D3(BJ)": 155.4, "PBE0-D3(BJ)": 142.1, "r²SCAN-D4": 127.9, "range": "27.5 kJ/mol, 19% of their mean size", "signs": "agree"}, "of_which_zero_point_kJ_mol": -5.1, "entropy_at_298_K_J_mol_K": -148.1, "parting": ["N–H 1.45 Å, order 0.32"], "forming": ["Ir–N 2.08 Å, order 0.68", "Ir–H 1.64 Å, order 0.65"], "charge_on_the_first_reactants_atoms_e": 0.03, "structure_Å": "Ir 0.00 0.00 0.00; C -1.45 -1.61 2.41; H -1.15 -2.19 3.30; H -1.80 -2.32 1.65; H -2.32 -0.98 2.70; N -0.36 -0.83 1.88; C 0.52 -0.15 2.62; C 0.62 -0.33 4.11; H 1.46 0.25 4.53; H 0.76 -1.39 4.37; H -0.31 0.01 4.60; N 1.24 0.67 1.89; C 2.31 1.49 2.42; H 2.77 2.04 1.60; H 1.95 2.23 3.16; H 3.11 0.89 2.90; C -1.45 1.18 0.22; O -2.38 1.83 0.37; C 0.43 0.70 -1.68; O 0.70 1.12 -2.71; N 1.08 -1.74 -0.35; H -0.28 -1.44 -0.74; H 1.81 -1.74 -1.04; H 1.35 -2.19 0.52"}]}], "rates": {"°C": [100, 200, 300, 400], "log10_rate_constant_cm3_per_molecule_and_s": {"ωB97M-V": [-34.2, -29.9, -27.0, -24.9], "PW6B95-D3(BJ)": [-35.3, -30.7, -27.7, -25.5], "PBE0-D3(BJ)": [-33.4, -29.3, -26.5, -24.4], "r²SCAN-D4": [-31.4, -27.7, -25.2, -23.3], "range": [3.9, 3.0, 2.5, 2.2]}, "ωB97M-V_log10_chance_per_collision": [-24.9, -20.7, -17.8, -15.7], "ωB97M-V_limited_at_300_°C_by": "a saddle", "ωB97M-V_tunnelling_factor_at_the_highest_saddle": [4.4, 2.3, 1.7, 1.5]}, "doubts": ["A single product has to lose its energy in collisions, so at a reactor's low pressure the rate can be far lower, or the product may fall apart in another way."], "run_times": ["search over shapes, conformers and spins, with the learned potential OrbMol-v2, 3 runs (4 to 24 atoms): 12 to 256 s each on 4 vCPUs (AMD EPYC).", "ωB97X-D3(BJ) relaxations and vibrations, and single points in four functionals, in PySCF, 2 runs (20 to 24 atoms): 1,633 to 3,976 s each on 16 vCPUs (AMD EPYC).", "ωB97X-D3(BJ) relaxations and vibrations, and single points in four functionals, in PySCF (4 atoms): 16 s on 4 vCPUs (AMD EPYC).", "search for a reaction's path, with the learned potential OrbMol-v2, 3 runs (24 atoms): 683 to 1,204 s each on 16 vCPUs (AMD EPYC, Intel Xeon).", "ωB97X-D3(BJ) saddle search and vibrations, and single points in four functionals, in PySCF (24 atoms): 1,844 s on 16 vCPUs (AMD EPYC)."]}